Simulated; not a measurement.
{"formula": "Sc3ZrGa12", "space_group": "P4/mmm", "property": "Bader charges", "method": {"name": "r²SCAN, with Bader's analysis of the density", "program": "our DFT code", "known_error": "In our tests on over 100 crystals, our DFT code's and VASP's mean charges of an element differed by 0.01 e in the median, and by about 0.3 e at most, in perchlorates, where our DFT code's match a calculation with all the electrons."}, "notes": ["A Bader charge is not an oxidation state: in a salt it's usually smaller, and in an alloy it also counts how the atoms share the space.", "Our own script averages the atoms' charges, and gives any maximum of the density on a bond between two like atoms of a non-metal or metalloid to those atoms.", "Electrons between the atoms, as in an electride, count as an atom's unless the density has a maximum there."], "values": {"mean_charges_e": {"Sc": 1.4, "Zr": 1.29, "Ga": -0.46}, "mean_basin_volumes_Å3": {"Sc": 11.2, "Zr": 15.0, "Ga": 18.5}}, "structure": {"cell": {"a": 4.076, "c": 16.315}, "sites": [["Sc", "1a", 0, 0, 0], ["Sc", "2g", 0, 0, 0.2501], ["Zr", "1b", 0, 0, 0.5], ["Ga", "1c", 0.5, 0.5, 0], ["Ga", "1d", 0.5, 0.5, 0.5], ["Ga", "2h", 0.5, 0.5, 0.2497], ["Ga", "4i", 0, 0.5, 0.1247], ["Ga", "4i", 0, 0.5, 0.373]], "relaxed_in": "r²SCAN", "starting_structure": "a guess, made by putting other elements into another crystal's structure, and relaxing or resizing it with learned potentials"}, "ground_state": {"method": "r²SCAN", "program": "our DFT code", "energy_above_hull_meV_per_atom": 6, "magnetic_order": "none"}, "run_times": {"this_property": ["Our DFT code, r²SCAN single point with Bader charges (16 atoms, 768 k-points): 23 s on 16 vCPUs (AMD EPYC)."]}}